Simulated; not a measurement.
{"material": "C2/m As₂Te₃(001) on P6₃/mmc GaS(0001)", "family": "junctions of semiconductors and insulators", "design": {"substrate": "GaS", "film": "As2Te3", "fit": 1}, "method": "One abrupt interface between two stoichiometric slabs in vacuum, at 0 K, with the film strained to the substrate. Indices are on the axes of each space group's standard setting. Each crystal was relaxed beforehand in r²SCAN+rVV10 in VASP. The learned potential PET-MAD ranked its faces and endings, and with D3 chose the arrangement, and but for magnetic metals and some other magnets set the film's thinning and inner displacements and each slab's far face, which DFT holds as they are. r²SCAN+rVV10 in our DFT code (PAW, 480 eV, dipole correction) relaxed up to 6 Å on each side of the interface, and the same atoms of each slab alone, for up to three pairs of endings. The values are those of the pair with the highest work of separation less the cost of its two cuts, which is the potential's less what the bare slabs gain in DFT. Band edges are those of the unstrained bulk crystals in HSE06, plus any spin–orbit shift from r²SCAN in VASP, lined up by the atoms' potentials in each slab's middle, and followed to the interface along any field there.", "check_against_measurements": {"summary": "The valence offsets were compared with published measurements on 103 pairs, whatever face was measured, and the conduction offsets on 40, many of them derived from measured gaps. They were 0.91 and 0.93 eV off (root mean square). Half of the valence offsets were within 0.38 eV, but 19 missed by over 1 eV, and the worst by 3.9 eV. Sorted afterwards, those with a face that is said to be made neutral by a partly filled plane, or with a warning of a field, did no better than predicting no change, and those with a gap of over 6 eV were about 1.2 eV off. The work and the dipole are unchecked. About a fifth of the library was added after this comparison: most of its magnets, ordered alloys and semimetals, every crystal of over 24 atoms, and those with Pr, Nd or a noble gas.", "properties": {"valence offset": {"bar": "missed, with a mean error in a change of 0.92 eV, against a bar of 0.35 and 1.76 for predicting no change", "least_change_taken_as_resolved": "0.95 eV"}, "conduction offset": {"bar": "missed, with a mean error in a change of 0.70 eV, against a bar of 0.35 and 1.42 for predicting no change", "least_change_taken_as_resolved": "0.95 eV"}}}, "known_limit": "Our DFT code often warns that a k-mesh, which is shifted off Γ, lacks the crystal's symmetry. For 107 bulk crystals with that warning, the HSE06 gaps were within 0.1 eV of VASP's. Its effect on the slabs is untested.", "warnings": ["Spin–orbit coupling may close or invert As₂Te₃'s gap, which these edges don't allow for, so they may be out by a few tenths of an eV.", "Nothing tests how far the two crystals would react in time, or whether this interface could be grown. Other faces, endings or oxygen contents can give very different values."], "substrate": {"formula": "GaS", "space_group": "P6_3/mmc", "lattice_lengths_A": [3.578, 3.578, 15.471], "face": "(0001)", "cells_in_the_ending": 1, "outer_planes_before_relaxing": "S, Ga at 1.1 Å", "on_the_relaxed_bare_face": "each element's outermost atom lies at a depth of 0.0 Å for S and 1.1 Å for Ga", "hse06_gap_eV": 2.28, "r2scan_rvv10_gap_without_spin_orbit_coupling_eV": 1.82, "spin_orbit_coupling_included": true, "bare_ionisation_energy_eV": 6.06, "bare_electron_affinity_eV": 3.79}, "film": {"formula": "As2Te3", "space_group": "C2/m", "lattice_lengths_A": [14.653, 4.022, 10.022], "face": "(001)", "cells_in_the_ending": 1, "outer_planes_before_relaxing": "As, Te at 1.0 Å, Te at 1.5 Å, As at 3.0 Å", "on_the_relaxed_bare_face": "each element's outermost atom lies at a depth of 0.0 Å for As and 0.8 Å for Te", "note": "The lattice lengths are the unstrained crystal's, and the bare levels the strained film's.", "hse06_gap_eV": 0.67, "r2scan_rvv10_gap_without_spin_orbit_coupling_eV": 0.57, "spin_orbit_coupling_included": true, "bare_ionisation_energy_eV": 4.94, "bare_electron_affinity_eV": 4.28}, "fit": "3 cells of As₂Te₃(001) on 8 of GaS(0001), with [130] along [5-4-10], in 88.7 Å² and 186 atoms; the film is strained by +2.7% and −2.3% in the plane and −0.9% along its normal", "values": {"valence_offset_eV": 1.21, "conduction_offset_eV": -0.4, "work_of_separation_J_per_m2": 0.21, "shortest_distance_across_A": 3.36, "interface_dipole_eV": 0.09, "alignment": "straddling (type I), with the lower conduction edge in As₂Te₃ and the higher valence edge in As₂Te₃"}, "standard_errors": {}, "definitions": {"valence_offset_eV": "The film's valence edge less the substrate's.", "conduction_offset_eV": "The film's conduction edge less the substrate's.", "work_of_separation_J_per_m2": "The energy to part the interface into two relaxed slabs, with the film still strained.", "shortest_distance_across_A": "The shortest distance between an atom of the substrate and one of the film.", "interface_dipole_eV": "How far joining raises the film's levels against the substrate's, from where a common vacuum level puts them."}, "search": ["the learned potential PET-MAD, with D3's dispersion, relaxed 32 placings, and has a work of separation of 0.25 J/m² for this one", "GaS ends, before relaxing and in one cell of its face, in S, Ga at 1.1 Å", "As₂Te₃ ends, before relaxing and in one cell of its face, in As, Te at 1.0 Å, Te at 1.5 Å, As at 3.0 Å"], "other_endings": [], "bonding": "shortest distance across 3.36 Å (As–S, the film's atom first); contacts within 1.17 times their covalent radii and 0.7 Å of both atoms' shortest: none", "structure": {"cell_A": [[-1.789, 9.297, 0.0], [-8.946, -3.099, 0.0], [0.0, 0.0, 64.8]], "symbols": "S Ga Ga S S Ga Ga S S Ga Ga S S Ga Ga S S Ga Ga S S Ga Ga S S Ga Ga S S Ga Ga S S Ga Ga S S Ga Ga S S Ga Ga S S Ga Ga S S Ga Ga S S Ga Ga S S Ga Ga S S Ga Ga S S Ga Ga S S Ga Ga S S Ga Ga S S Ga Ga S S Ga Ga S S Ga Ga S S Ga Ga S S Ga Ga S As Te Te As Te Te As Te Te As As Te Te As Te Te As Te Te As As Te Te As Te Te As Te Te As As Te Te As Te Te As Te Te As As Te Te As Te Te As Te Te As As Te Te As Te Te As Te Te As As Te Te As Te Te As Te Te As As Te Te As Te Te As Te Te As As Te Te As Te Te As Te Te As", "substrate_atoms": 96, "positions_from_the_learned_potential_A": [[-7.16, 2.07, 6.77], [-5.37, 1.04, 7.85], [-5.37, 1.03, 10.3], [-7.16, 2.07, 11.37], [-5.37, 1.03, 14.52], [-7.16, 2.07, 15.6], [-7.16, 2.07, 18.04], [-5.37, 1.03, 19.11], [-7.16, 2.07, 22.26], [-5.37, 1.03, 23.33], [-5.39, 1.01, 25.78], [-7.16, 2.06, 26.89], [-8.95, 5.17, 6.77], [-7.16, 4.13, 7.85], [-7.15, 4.13, 10.3], [-8.95, 5.16, 11.37], [-7.16, 4.13, 14.52], [-8.95, 5.16, 15.6], [-8.95, 5.16, 18.04], [-7.16, 4.13, 19.11], [-8.95, 5.16, 22.26], [-7.16, 4.13, 23.34], [-7.16, 4.12, 25.79], [-8.95, 5.16, 26.89], [-3.58, 2.07, 6.77], [-1.79, 1.04, 7.85], [-1.79, 1.03, 10.3], [-3.58, 2.07, 11.37], [-1.79, 1.03, 14.52], [-3.58, 2.07, 15.6], [-3.58, 2.07, 18.04], [-1.79, 1.03, 19.11], [-3.58, 2.07, 22.26], [-1.79, 1.03, 23.33], [-1.79, 1.01, 25.77], [-3.59, 2.04, 26.82], [-5.37, 5.17, 6.77], [-3.58, 4.13, 7.85], [-3.58, 4.13, 10.3], [-5.37, 5.16, 11.37], [-3.58, 4.13, 14.52], [-5.37, 5.16, 15.6], [-5.37, 5.16, 18.04], [-3.58, 4.13, 19.11], [-5.37, 5.16, 22.26], [-3.58, 4.13, 23.32], [-3.56, 4.12, 25.76], [-5.34, 5.16, 26.84], [-5.37, -1.03, 6.77], [-5.37, 7.23, 7.85], [-5.37, 7.23, 10.3], [-5.37, -1.03, 11.37], [-5.37, 7.23, 14.52], [-5.37, -1.03, 15.6], [-5.37, -1.03, 18.04], [-5.37, 7.23, 19.11], [-5.37, -1.03, 22.26], [-5.37, 7.23, 23.34], [-5.36, 7.24, 25.8], [-5.38, -1.04, 26.89], [-8.95, -1.03, 6.77], [-7.16, -2.06, 7.85], [-7.15, -2.07, 10.3], [-8.95, -1.03, 11.37], [-7.16, -2.07, 14.52], [-8.95, -1.03, 15.6], [-8.95, -1.03, 18.04], [-7.16, -2.07, 19.11], [-8.95, -1.03, 22.26], [-7.16, -2.07, 23.34], [-7.15, -2.08, 25.79], [-8.96, -1.01, 26.83], [-1.79, 5.17, 6.77], [-8.95, 1.04, 7.85], [-8.94, 1.03, 10.3], [-1.79, 5.16, 11.37], [-8.95, 1.03, 14.52], [-1.79, 5.16, 15.6], [-1.79, 5.16, 18.04], [-8.95, 1.03, 19.11], [-1.79, 5.16, 22.26], [-8.94, 1.04, 23.33], [-8.94, 1.06, 25.77], [-1.79, 5.16, 26.86], [-3.58, 8.27, 6.77], [-1.79, 7.23, 7.85], [-1.79, 7.23, 10.3], [-3.58, 8.26, 11.37], [-1.79, 7.23, 14.52], [-3.58, 8.26, 15.6], [-3.58, 8.26, 18.04], [-1.79, 7.23, 19.11], [-3.58, 8.26, 22.26], [-1.79, 7.23, 23.34], [-1.79, 7.24, 25.79], [-3.57, 8.27, 26.9], [-3.26, 2.82, 58.03], [-8.07, 2.74, 57.23], [-0.97, 2.66, 56.6], [-9.5, 4.43, 55.28], [-1.8, 5.35, 54.18], [-7.23, 4.22, 53.55], [-8.49, 2.05, 52.44], [-0.84, 2.83, 50.99], [-9.84, 3.82, 50.55], [-2.1, 4.81, 49.53], [-7.36, 4.03, 48.27], [-8.56, 1.92, 47.27], [-1.45, 1.88, 46.82], [-9.92, 3.69, 45.36], [-2.21, 4.61, 44.25], [-7.63, 3.54, 43.67], [-8.88, 1.37, 42.55], [-1.24, 2.14, 41.09], [-1.29, 6.23, 40.65], [-2.49, 4.12, 39.63], [-7.75, 3.34, 38.37], [-8.95, 1.23, 37.37], [-9.0, 5.32, 36.92], [-1.36, 6.1, 35.46], [-2.62, 3.93, 34.36], [-8.03, 2.77, 33.74], [-9.28, 0.63, 32.61], [-1.74, 1.38, 31.25], [-1.72, 5.48, 30.74], [-2.93, 3.37, 29.86], [-6.84, 4.88, 58.03], [-2.7, 7.9, 57.23], [-4.55, 4.73, 56.6], [-2.34, 0.3, 55.28], [-5.38, 7.42, 54.18], [-0.07, 0.09, 53.55], [-3.12, 7.22, 52.44], [-4.42, 4.89, 50.99], [-2.68, -0.32, 50.55], [-5.68, 6.87, 49.53], [-1.99, 9.19, 48.27], [-3.19, 7.08, 47.27], [-5.02, 3.94, 46.82], [-2.76, -0.45, 45.36], [-5.79, 6.68, 44.25], [-2.26, 8.7, 43.67], [-3.52, 6.53, 42.55], [-4.82, 4.21, 41.09], [-3.08, -1.0, 40.65], [-6.07, 6.19, 39.63], [-2.38, 8.51, 38.37], [-3.59, 6.4, 37.37], [-1.84, 1.19, 36.92], [-4.94, 8.17, 35.46], [-6.21, 6.0, 34.37], [-2.7, 7.97, 33.73], [-3.93, 5.8, 32.61], [-5.26, 3.41, 31.23], [-5.37, 7.45, 30.63], [-6.65, 5.32, 29.9], [-8.63, -2.35, 58.03], [-4.49, 0.67, 57.23], [-8.13, 6.79, 56.6], [-5.92, 2.36, 55.28], [-7.17, 0.19, 54.18], [-3.65, 2.16, 53.55], [-4.91, -0.01, 52.44], [-8.0, 6.96, 50.99], [-6.26, 1.75, 50.55], [-7.47, -0.36, 49.53], [-3.78, 1.96, 48.27], [-4.98, -0.15, 47.27], [-8.6, 6.01, 46.82], [-6.34, 1.62, 45.36], [-7.58, -0.55, 44.25], [-4.05, 1.47, 43.67], [-5.3, -0.7, 42.55], [-8.4, 6.28, 41.09], [-6.65, 1.07, 40.65], [-7.86, -1.04, 39.63], [-4.17, 1.28, 38.37], [-5.38, -0.83, 37.37], [-5.42, 3.26, 36.92], [-6.73, 0.94, 35.46], [-7.98, -1.24, 34.37], [-4.46, 0.74, 33.74], [-5.71, -1.43, 32.63], [-8.86, 5.48, 31.45], [-7.14, 0.21, 30.64], [-8.34, -1.98, 29.91]], "relaxed_positions_A": [[-7.16, 2.07, 6.77], [-5.37, 1.04, 7.85], [-5.37, 1.03, 10.3], [-7.16, 2.07, 11.37], [-5.37, 1.03, 14.52], [-7.16, 2.07, 15.6], [-7.16, 2.07, 18.04], [-5.37, 1.03, 19.11], [-7.16, 2.07, 22.26], [-5.37, 1.03, 23.33], [-5.39, 1.02, 25.77], [-7.16, 2.07, 26.86], [-8.95, 5.17, 6.77], [-7.16, 4.13, 7.85], [-7.15, 4.13, 10.3], [-8.95, 5.16, 11.37], [-7.16, 4.13, 14.52], [-8.95, 5.16, 15.6], [-8.95, 5.16, 18.04], [-7.16, 4.13, 19.11], [-8.95, 5.16, 22.26], [-7.16, 4.13, 23.34], [-7.16, 4.13, 25.78], [-8.95, 5.16, 26.86], [-3.58, 2.07, 6.77], [-1.79, 1.04, 7.85], [-1.79, 1.03, 10.3], [-3.58, 2.07, 11.37], [-1.79, 1.03, 14.52], [-3.58, 2.07, 15.6], [-3.58, 2.07, 18.04], [-1.79, 1.03, 19.11], [-3.58, 2.07, 22.26], [-1.79, 1.03, 23.33], [-1.79, 1.02, 25.76], [-3.59, 2.04, 26.81], [-5.37, 5.17, 6.77], [-3.58, 4.13, 7.85], [-3.58, 4.13, 10.3], [-5.37, 5.16, 11.37], [-3.58, 4.13, 14.52], [-5.37, 5.16, 15.6], [-5.37, 5.16, 18.04], [-3.58, 4.13, 19.11], [-5.37, 5.16, 22.26], [-3.58, 4.13, 23.32], [-3.57, 4.12, 25.75], [-5.34, 5.16, 26.83], [-5.37, -1.03, 6.77], [-5.37, 7.23, 7.85], [-5.37, 7.23, 10.3], [-5.37, -1.03, 11.37], [-5.37, 7.23, 14.52], [-5.37, -1.03, 15.6], [-5.37, -1.03, 18.04], [-5.37, 7.23, 19.11], [-5.37, -1.03, 22.26], [-5.37, 7.23, 23.34], [-5.36, 7.24, 25.78], [-5.37, -1.04, 26.87], [-8.95, -1.03, 6.77], [-7.16, -2.06, 7.85], [-7.15, -2.07, 10.3], [-8.95, -1.03, 11.37], [-7.16, -2.07, 14.52], [-8.95, -1.03, 15.6], [-8.95, -1.03, 18.04], [-7.16, -2.07, 19.11], [-8.95, -1.03, 22.26], [-7.16, -2.07, 23.34], [-7.16, -2.07, 25.78], [-8.96, -1.01, 26.81], [-1.79, 5.17, 6.77], [-8.95, 1.04, 7.85], [-8.94, 1.03, 10.3], [-1.79, 5.16, 11.37], [-8.95, 1.03, 14.52], [-1.79, 5.16, 15.6], [-1.79, 5.16, 18.04], [-8.95, 1.03, 19.11], [-1.79, 5.16, 22.26], [-8.94, 1.04, 23.33], [-8.94, 1.06, 25.76], [-1.79, 5.16, 26.83], [-3.58, 8.27, 6.77], [-1.79, 7.23, 7.85], [-1.79, 7.23, 10.3], [-3.58, 8.26, 11.37], [-1.79, 7.23, 14.52], [-3.58, 8.26, 15.6], [-3.58, 8.26, 18.04], [-1.79, 7.23, 19.11], [-3.58, 8.26, 22.26], [-1.79, 7.23, 23.33], [-1.79, 7.24, 25.77], [-3.57, 8.27, 26.87], [-3.27, 2.79, 58.02], [-8.08, 2.71, 57.22], [-0.98, 2.63, 56.59], [-9.51, 4.4, 55.28], [-1.81, 5.33, 54.17], [-7.23, 4.19, 53.54], [-8.5, 2.02, 52.44], [-0.85, 2.8, 50.98], [-9.85, 3.79, 50.54], [-2.11, 4.78, 49.52], [-7.36, 4.0, 48.26], [-8.57, 1.89, 47.26], [-1.45, 1.85, 46.81], [-9.92, 3.66, 45.35], [-2.22, 4.59, 44.24], [-7.64, 3.51, 43.66], [-8.89, 1.34, 42.54], [-1.25, 2.12, 41.08], [-1.3, 6.2, 40.64], [-2.5, 4.1, 39.63], [-7.76, 3.32, 38.37], [-8.96, 1.2, 37.37], [-9.01, 5.3, 36.91], [-1.37, 6.07, 35.45], [-2.62, 3.92, 34.33], [-8.02, 2.77, 33.75], [-9.27, 0.65, 32.62], [-1.74, 1.39, 31.37], [-1.72, 5.48, 30.73], [-2.95, 3.35, 29.91], [-6.85, 4.86, 58.02], [-2.71, 7.87, 57.22], [-4.56, 4.7, 56.59], [-2.35, 0.27, 55.28], [-5.38, 7.39, 54.17], [-0.08, 0.06, 53.54], [-3.13, 7.19, 52.44], [-4.43, 4.87, 50.98], [-2.69, -0.34, 50.54], [-5.69, 6.85, 49.52], [-2.0, 9.17, 48.26], [-3.2, 7.05, 47.26], [-5.03, 3.92, 46.81], [-2.77, -0.47, 45.35], [-5.8, 6.65, 44.24], [-2.27, 8.67, 43.66], [-3.52, 6.5, 42.54], [-4.83, 4.18, 41.08], [-3.08, -1.03, 40.64], [-6.08, 6.16, 39.63], [-2.39, 8.48, 38.37], [-3.6, 6.37, 37.37], [-1.85, 1.16, 36.91], [-4.95, 8.14, 35.45], [-6.21, 5.99, 34.34], [-2.7, 7.96, 33.75], [-3.92, 5.82, 32.61], [-5.26, 3.42, 31.36], [-5.36, 7.45, 30.64], [-6.65, 5.3, 29.96], [-8.64, -2.38, 58.02], [-4.5, 0.64, 57.22], [-8.13, 6.77, 56.59], [-5.93, 2.34, 55.28], [-7.17, 0.16, 54.17], [-3.66, 2.13, 53.54], [-4.92, -0.04, 52.44], [-8.01, 6.93, 50.98], [-6.27, 1.72, 50.54], [-7.47, -0.38, 49.52], [-3.79, 1.94, 48.26], [-4.99, -0.18, 47.26], [-8.61, 5.98, 46.81], [-6.35, 1.59, 45.35], [-7.59, -0.58, 44.24], [-4.06, 1.44, 43.66], [-5.31, -0.73, 42.54], [-8.4, 6.25, 41.08], [-6.66, 1.04, 40.64], [-7.87, -1.07, 39.63], [-4.18, 1.25, 38.37], [-5.38, -0.86, 37.37], [-5.43, 3.23, 36.91], [-6.74, 0.91, 35.45], [-7.99, -1.25, 34.34], [-4.46, 0.73, 33.76], [-5.7, -1.42, 32.63], [-8.86, 5.49, 31.54], [-7.15, 0.2, 30.63], [-8.36, -1.99, 29.97]], "largest_force_eV_per_A": 0.024}, "run_times": ["structure search with the learned potential PET-MAD and D3 (186 atoms): 285 s on 16 vCPUs (AMD EPYC).", "r²SCAN+rVV10 potentials and edges of a bulk crystal in our DFT code, 2 runs (8 to 10 atoms): 5 to 6 s each on 16 vCPUs (AMD EPYC).", "HSE06 band edges of a bulk crystal in our DFT code, 2 runs (8 to 10 atoms): 5 to 19 s each on 16 vCPUs (AMD EPYC).", "r²SCAN+rVV10 relaxation of a slab in our DFT code, 3 runs (90 to 186 atoms): 47 to 657 s each on 16 vCPUs (Intel Xeon).", "r²SCAN+rVV10 single point of a slab in our DFT code, 3 runs (90 to 186 atoms): 30 to 242 s each on 16 vCPUs (Intel Xeon)."]}